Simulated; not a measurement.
{"formula": "CaAl4S7", "space_group": "Pmn2_1", "property": "effective masses", "method": {"name": "r²SCAN without spin–orbit coupling or phonons, as the bare bands' conductivity masses, averaged over each edge's carriers at 300 K", "program": "The DFT code and BoltzTraP2 26.3.1", "known_error": "In our tests against HSE06 with spin–orbit coupling, r²SCAN's mean masses were 8% off for the electrons of 12 semiconductors and 13% off for the holes of nine, which were mostly too light."}, "notes": ["A carrier's mass is the harmonic mean over directions.", "The distance to the next band is the least at one k-point, among the states within 0.1 eV of the edge.", "Coordinates of k are in the reciprocal axes of the conventional cell.", "The remaining notes are on the crystal's structure and ground state.", "The gap in r²SCAN is typically 20 to 30% too narrow, by our tests."], "caution": "The crystal's structure or ground state is in some doubt; see the notes after the results.", "values": {"electron_mass_mₑ": 0.82, "electron_masses_by_direction_mₑ": {"along a": 0.52, "along c": 1.0, "along b": 1.3}, "electron_density_of_states_mass_mₑ": 0.91, "effective_density_of_conduction_states_at_300_K_per_cm3": 2.2e+19, "conduction_bottom_at": "Γ", "distance_to_the_next_conduction_band_eV": 0.05, "hole_mass_mₑ": 2.9, "hole_masses_by_direction_mₑ": {"along c": 1.6, "along a": 4.7, "along b": 5.0}, "hole_density_of_states_mass_mₑ": 4.6, "effective_density_of_valence_states_at_300_K_per_cm3": 2.4e+20, "valence_top_at": "near k = (0, 0, 0.4)", "distance_to_the_next_valence_band_eV": 0.0}, "structure": {"cell": {"a": 15.141, "b": 6.278, "c": 5.874}, "sites": [["Ca", "2a", 0, 0.0209, 0], ["Al", "4b", 0.1206, 0.6591, 0.4576], ["Al", "4b", 0.2449, 0.179, 0.4715], ["S", "2a", 0, 0.8483, 0.5534], ["S", "4b", 0.1178, 0.3222, 0.5705], ["S", "4b", 0.1235, 0.6953, 0.0758], ["S", "4b", 0.2535, 0.1712, 0.0809]], "relaxed_in": "r²SCAN", "starting_structure": "a guess, made by putting other elements into a known structure and scaling its cell"}, "ground_state": {"method": "r²SCAN", "program": "dft", "energy_above_hull_meV_per_atom": 67, "magnetic_order": "none"}, "notes_on_the_results": {"notes": ["The remaining notes are on the crystal's structure and ground state.", "The crystal's relaxation moved far from the starting structure.", "Another structure of this formula, one built by analogy with a form of BaAl₄S₇, in space group Pmn2_1 too but with its atoms arranged differently, lies 15 meV per atom below the crystal."]}, "run_times": {"this_property": ["r²SCAN single point with band energies, 6 runs (24 atoms, 18 k-points): from 16 s (bands at 27 k-points) to 71 s (bands at 320 k-points) on 16 vCPUs (AMD EPYC), summing to 4.0 min.", "r²SCAN single point with band energies (24 atoms, 18 k-points, bands at 1 k-point): 12 s on 4 vCPUs (AMD EPYC).", "BoltzTraP2, band interpolation and Boltzmann transport (24 atoms, 11 bands, 457 irreducible k-points): 9 s on 4 vCPUs (AMD EPYC).", "Together these used 66 vCPU-minutes."]}}